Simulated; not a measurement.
{"series": "The (111) films of NiAl (CsCl type) with both faces ending in Al, with H on the upper face", "what_changes": "the thickness", "about": "These values are gathered from the members' own records, and the series may have further members that aren't given here. A pair of members is compared in the methods that have both. The methods disagree on it if two put it in opposite orders, each by more than any stated margin, and it's otherwise too close to tell if one is within that margin. Signs are counted likewise. A percentage is null where the mean size is within the margin. Agreement between methods doesn't show that they're right.", "quantities": [{"quantity": "the ballistic conductance per area along [10-1], in 1/(fΩ m²)", "methods_and_checks": ["Plane-wave DFT in VASP, for perfect, free-standing cuts through the crystal, relaxed in r²SCAN, and scaled to each other method's lattice. The cover has one atom in each repeat of the bare film, or 7.1 per nm². It's perfectly ordered, so it changes the bands but scatters nothing. Its atoms lie 4.0 Å apart, in rows that are 3.5 Å apart and run at 0° to [10-1] and 90° to [1-21]. Sizes are nominal. The ballistic conductance counts the open channels at 300 K, and isn't a resistivity. It hasn't been checked against measurements."], "members": [{"member": "0.74 nm, of Al5Ni4H", "r²SCAN": 0.686, "PBEsol": 0.709, "RPBE": 0.693}, {"member": "1.07 nm, of Al7Ni6H", "r²SCAN": 0.751, "PBEsol": 0.763, "RPBE": 0.739}], "agreement": {"margin": 0.03, "all methods": {"on_each_member's_sign": {"agree": 2, "disagree": 0}, "on_each_pair's_order": {"agree": 1, "disagree": 0}}, "PBEsol against r²SCAN": {"on_each_member's_sign": {"agree": 2, "disagree": 0}, "on_each_pair's_order": {"agree": 1, "disagree": 0}, "mean_difference": 0.0175, "mean_absolute_difference_as_percent_of_the_mean_size": 2.4, "mean_absolute_difference_in_changes_between_members_as_percent_of_their_mean_size": 16.9}, "RPBE against r²SCAN": {"on_each_member's_sign": {"agree": 2, "disagree": 0}, "on_each_pair's_order": {"agree": 1, "disagree": 0}, "mean_difference": -0.0025, "mean_absolute_difference_as_percent_of_the_mean_size": 1.3, "mean_absolute_difference_in_changes_between_members_as_percent_of_their_mean_size": 29.2}}}, {"quantity": "the ballistic conductance per area along [1-21], in 1/(fΩ m²)", "methods_and_checks": ["Plane-wave DFT in VASP, for perfect, free-standing cuts through the crystal, relaxed in r²SCAN, and scaled to each other method's lattice. The cover has one atom in each repeat of the bare film, or 7.1 per nm². It's perfectly ordered, so it changes the bands but scatters nothing. Its atoms lie 4.0 Å apart, in rows that are 3.5 Å apart and run at 0° to [10-1] and 90° to [1-21]. Sizes are nominal. The ballistic conductance counts the open channels at 300 K, and isn't a resistivity. It hasn't been checked against measurements."], "members": [{"member": "0.74 nm, of Al5Ni4H", "r²SCAN": 0.715, "PBEsol": 0.748, "RPBE": 0.738}, {"member": "1.07 nm, of Al7Ni6H", "r²SCAN": 0.731, "PBEsol": 0.757, "RPBE": 0.743}], "agreement": {"margin": 0.03, "all methods": {"on_each_member's_sign": {"agree": 2, "disagree": 0}, "on_each_pair's_order": {"agree": 0, "disagree": 0, "too_close_to_tell": 1}}, "PBEsol against r²SCAN": {"on_each_member's_sign": {"agree": 2, "disagree": 0}, "on_each_pair's_order": {"agree": 0, "disagree": 0, "too_close_to_tell": 1}, "mean_difference": 0.0295, "mean_absolute_difference_as_percent_of_the_mean_size": 4.1, "mean_absolute_difference_in_changes_between_members_as_percent_of_their_mean_size": null}, "RPBE against r²SCAN": {"on_each_member's_sign": {"agree": 2, "disagree": 0}, "on_each_pair's_order": {"agree": 0, "disagree": 0, "too_close_to_tell": 1}, "mean_difference": 0.0175, "mean_absolute_difference_as_percent_of_the_mean_size": 2.4, "mean_absolute_difference_in_changes_between_members_as_percent_of_their_mean_size": null}}}, {"quantity": "the adsorption energy over half a molecule, in eV", "methods_and_checks": ["Plane-wave DFT in VASP, for perfect, free-standing cuts through the crystal, relaxed in r²SCAN, and scaled to each other method's lattice. The cover has one atom in each repeat of the bare film, or 7.1 per nm². It's perfectly ordered, so it changes the bands but scatters nothing. Its atoms lie 4.0 Å apart, in rows that are 3.5 Å apart and run at 0° to [10-1] and 90° to [1-21]. Sizes are nominal. The ballistic conductance counts the open channels at 300 K, and isn't a resistivity. It hasn't been checked against measurements."], "members": [{"member": "0.74 nm, of Al5Ni4H", "r²SCAN": -0.41, "PBEsol": -0.48, "RPBE": -0.22}, {"member": "1.07 nm, of Al7Ni6H", "r²SCAN": -0.24, "PBEsol": -0.33, "RPBE": -0.1}], "agreement": {"margin": 0.03, "all methods": {"on_each_member's_sign": {"agree": 2, "disagree": 0}, "on_each_pair's_order": {"agree": 1, "disagree": 0}}, "PBEsol against r²SCAN": {"on_each_member's_sign": {"agree": 2, "disagree": 0}, "on_each_pair's_order": {"agree": 1, "disagree": 0}, "mean_difference": -0.08, "mean_absolute_difference_as_percent_of_the_mean_size": 24.6, "mean_absolute_difference_in_changes_between_members_as_percent_of_their_mean_size": 11.8}, "RPBE against r²SCAN": {"on_each_member's_sign": {"agree": 2, "disagree": 0}, "on_each_pair's_order": {"agree": 1, "disagree": 0}, "mean_difference": 0.165, "mean_absolute_difference_as_percent_of_the_mean_size": 50.8, "mean_absolute_difference_in_changes_between_members_as_percent_of_their_mean_size": 29.4}}}]}